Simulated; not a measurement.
{"title": "Ordered monolayers of R–SiMe₂(NMe₂) (R = octadecyl) on hydroxylated wurtzite ZnO(0001), with 5.6 bridging OH per nm²", "method": "Plane-wave PAW DFT in VASP 6.6.1, at 0 K with no vibrations. rev-vdW-DF2 relaxed the structures, and r²SCAN+rVV10, optB88-vdW and BEEF-vdW are single points on those. The three vdW-DFs use VASP's recommended PAW datasets at 500 eV, and r²SCAN+rVV10 harder ones at 600 eV. The single points have real-space projectors, a dipole correction and on a metal a finer mesh of k-points than the relaxations. Smearing is Gaussian, of 0.15 eV on a metal and otherwise 0.03, and energies are extrapolated to none. At each density, rigid molecules with extended chains were packed from random starts, the learned potential PET-MAD-S with D3 relaxed and varied the best of those, and DFT relaxed the lowest few. The free molecule is the lowest of up to four conformers, with its chain extended.", "known_errors": "This kind of calculation missed our marks against measured monolayers, each of which was compared at its measured density, or else at the one with the lowest energy per molecule. For 33 layers the change of work function was off by 0.5 to 0.6 eV (69 to 87%, by the functional), mostly too negative, which is about as poor as guessing one value. Only 8 of those were measured from a clean face, and there rev-vdW-DF2 was off by 0.4 eV (56%). The tilts of 22 were off by 23° (109%), mostly too large. The thicknesses of 13 were off by 18%, and the densities of 18 by 19%, both mostly too small. The energies are unchecked. A second, harder search of 55 random layers found a packing over 0.1 eV lower for 3 of them, by up to 0.3 eV (16%). It moved their changes of work function, which depend strongly on the packing, by about 0.14 eV (12%) on average, and by up to 1.6 eV. Finer k-points moved 16 layers' energies by at most 0.02 eV (0.3% on average). The layer is a perfect crystal with at most three molecules in its cell, on a flat face. So small a cell can space the heads unevenly, which overstates a layer's crowding. A real layer has disordered chains, domains and pinholes, and may rebuild the face, as thiolates do on Cu, Ag and Au by binding adatoms. The search started from the stated form of the head, with acidic protons free to move, so another form may be lower. No barrier to forming the layer, or to its falling apart, was calculated. The energies leave out the entropy that a gas loses on binding, and any solvent, so they don't by themselves say which density forms. ", "face": {"name": "hydroxylated wurtzite ZnO(0001), with 5.6 bridging OH per nm²", "made": "The slab was cut from the bulk crystal, with 4 bilayers, of which the lowest 2 are held. It has one OH for every two top Zn, at places that were sought with the learned potential PET-MAD and ranked in r²SCAN+rVV10. Its back has H on half of the O, which fills its bands. It keeps the lattice constants of r²SCAN+rVV10, and was relaxed again in each layer's own cell.", "caveat": "The slab is undoped, so the field of the crystal's spontaneous polarisation isn't screened by carriers."}, "molecule": {"formula": "C₂₂H₄₉NSi", "smiles": "CN(C)[Si](C)(C)CCCCCCCCCCCCCCCCCC", "R": "octadecyl"}, "equation": "O–H* + R–SiMe₂(NMe₂) → O–SiMe₂R* + HNMe₂", "notation": "* marks what is on the face, and a negative energy is downhill from the clean face and the gas. A tilt is from the face's normal, and the thickness runs from the clean face's highest atom to each molecule's highest, both other than H, and is averaged over the cell's molecules. The change of work function is that of the vacuum level over the face, against that under the slab. It leaves out band bending.", "layers": [{"molecules_per_nm²": 2.77, "area_per_molecule_Å²": 36.0, "molecules_in_the_cell": 1, "k_points": "3×3", "energy_of_the_equation_per_molecule_eV": {"rev-vdW-DF2": -2.16, "r²SCAN+rVV10": -2.28, "optB88-vdW": -2.88, "BEEF-vdW": -1.82}, "energy_per_area_in_rev-vdW-DF2_eV_per_nm²": -6.0, "change_of_work_function_eV": {"rev-vdW-DF2": 0.76, "r²SCAN+rVV10": 0.82, "optB88-vdW": 0.76, "BEEF-vdW": 0.78}, "tilt_of_each_tail_degrees": [59], "thickness_Å": 14.4, "gauche_bonds_within_the_cell's_tails": 0, "each_molecule's_bonds_to_the_face_Å": ["Si–O 1.65"], "packings_relaxed_with_the_potential": 80, "DFT's_other_packings_above_it_eV_per_molecule": [0.02, 0.02]}, {"molecules_per_nm²": 2.22, "area_per_molecule_Å²": 45.1, "molecules_in_the_cell": 2, "k_points": "1×3", "energy_of_the_equation_per_molecule_eV": {"rev-vdW-DF2": -2.09, "r²SCAN+rVV10": -2.2, "optB88-vdW": -2.78, "BEEF-vdW": -1.85}, "energy_per_area_in_rev-vdW-DF2_eV_per_nm²": -4.6, "change_of_work_function_eV": {"rev-vdW-DF2": 0.62, "r²SCAN+rVV10": 0.67, "optB88-vdW": 0.62, "BEEF-vdW": 0.63}, "tilt_of_each_tail_degrees": [65, 65], "thickness_Å": 12.2, "gauche_bonds_within_the_cell's_tails": 0, "each_molecule's_bonds_to_the_face_Å": ["Si–O 1.65", "Si–O 1.65"], "packings_relaxed_with_the_potential": 78, "DFT's_other_packings_above_it_eV_per_molecule": [0.04, 0.05]}], "between_the_densities": {"molecules_per_nm²_with_the_lowest_energy_per_molecule": {"rev-vdW-DF2": 2.77, "r²SCAN+rVV10": 2.77, "optB88-vdW": 2.77, "BEEF-vdW": 2.22}, "one_density_is_within_0.05_eV_of_the_lowest_in_every_method": true, "energy_of_each_added_molecule_eV": {"from 2.22 to 2.77 per nm²": {"rev-vdW-DF2": -2.4, "r²SCAN+rVV10": -2.6, "optB88-vdW": -3.3, "BEEF-vdW": -1.7}}, "note": "An added molecule's energy is a small difference between two layers, which magnifies their errors several times."}, "structure_of_one_layer": {"molecules_per_nm²": 2.77, "cell_Å": [[5.587, 3.226, 0.0], [0.0, 6.451, 0.0], [0.0, 0.0, 60.0]], "atoms_Å": ["O 0.86 1.58 1.96 held", "H 0.86 1.58 1.00 held", "O 3.67 6.42 2.00 held", "Zn 1.90 6.42 2.63 held", "Zn 4.48 4.81 2.59 held", "O 1.75 6.40 4.56 held", "O 4.61 4.81 4.59 held", "Zn 0.86 1.56 5.27 held", "Zn 3.64 6.43 5.17 held", "O 0.89 1.57 7.26", "O 3.58 6.42 7.16", "Zn 1.78 6.41 8.03", "Zn 4.56 4.81 7.75", "O 1.77 6.42 10.10", "O 4.54 4.83 9.70", "Zn 0.68 1.59 10.68", "Zn 3.71 6.45 10.42", "O 5.33 6.47 11.80", "H 5.19 6.57 12.76", "O 0.86 4.80 1.96 held", "H 0.86 4.80 1.00 held", "O 3.67 3.20 2.00 held", "Zn 1.90 3.19 2.63 held", "Zn 4.48 8.04 2.59 held", "O 1.75 3.18 4.56 held", "O 4.61 8.04 4.59 held", "Zn 0.86 4.79 5.27 held", "Zn 3.64 3.20 5.17 held", "O 0.89 4.80 7.26", "O 3.59 3.20 7.15", "Zn 1.79 3.19 8.01", "Zn 4.56 8.04 7.74", "O 1.81 3.18 10.02", "O 4.55 8.05 9.69", "Zn 0.69 4.79 10.68", "Zn 3.72 3.20 10.42", "O 5.15 3.23 11.94", "Si 4.65 3.46 13.50", "C 4.30 1.82 14.37", "C 3.05 4.47 13.50", "C 6.00 4.33 14.50", "C 5.57 5.04 15.79", "C 6.70 5.87 16.39", "C 6.30 6.92 17.43", "C 7.48 7.84 17.77", "C 7.15 8.97 18.74", "C 8.36 9.85 19.04", "C 8.07 11.00 20.00", "C 9.29 11.87 20.28", "C 9.01 13.03 21.24", "C 10.23 13.89 21.53", "C 9.95 15.04 22.49", "C 11.16 15.92 22.77", "C 10.87 17.06 23.74", "C 12.09 17.93 24.04", "C 11.81 19.07 25.03", "C 13.04 19.94 25.29", "C 12.77 21.09 26.27", "H 5.23 1.24 14.46", "H 3.54 1.22 13.85", "H 3.93 2.00 15.39", "H 2.23 3.88 13.06", "H 3.15 5.40 12.91", "H 2.74 4.76 14.52", "H 6.49 5.07 13.83", "H 6.79 3.58 14.73", "H 4.71 5.71 15.58", "H 5.20 4.30 16.53", "H 7.48 5.20 16.81", "H 7.20 6.40 15.55", "H 5.47 7.53 17.04", "H 5.92 6.43 18.35", "H 7.87 8.28 16.83", "H 8.31 7.24 18.18", "H 6.34 9.60 18.32", "H 6.75 8.56 19.69", "H 9.17 9.22 19.46", "H 8.76 10.26 18.09", "H 7.68 10.60 20.96", "H 7.26 11.63 19.59", "H 9.68 12.27 19.33", "H 10.10 11.24 20.70", "H 8.62 12.62 22.20", "H 8.20 13.66 20.83", "H 11.04 13.26 21.94", "H 10.63 14.30 20.57", "H 9.56 14.64 23.44", "H 9.13 15.67 22.08", "H 11.55 16.33 21.82", "H 11.98 15.29 23.18", "H 10.07 17.70 23.33", "H 10.48 16.65 24.69", "H 12.91 17.29 24.45", "H 12.49 18.35 23.10", "H 10.99 19.70 24.63", "H 11.44 18.65 25.98", "H 13.41 20.34 24.33", "H 13.86 19.30 25.69", "H 13.66 21.71 26.41", "H 12.46 20.71 27.25", "H 11.96 21.74 25.89"]}, "run_times": ["rev-vdW-DF2 relaxation of a molecule in VASP, with the learned potential PET-MAD-S choosing the steps, 4 runs (73 atoms): 922 to 1,133 s each on 32 vCPUs (AMD EPYC, Intel Xeon).", "single points of a molecule in VASP, in rev-vdW-DF2, optB88-vdW, BEEF-vdW (73 atoms): 814 s on 32 vCPUs (AMD EPYC).", "single points of a molecule in VASP, in r²SCAN+rVV10 (73 atoms): 543 s on 32 vCPUs (AMD EPYC).", "rev-vdW-DF2 relaxation of a molecule in VASP, with the learned potential PET-MAD-S choosing the steps (10 atoms): 458 s on 8 vCPUs (AMD EPYC).", "single points of a molecule in VASP, in rev-vdW-DF2, optB88-vdW, BEEF-vdW (10 atoms): 708 s on 8 vCPUs (AMD EPYC).", "single points of a molecule in VASP, in r²SCAN+rVV10 (10 atoms): 599 s on 8 vCPUs (AMD EPYC).", "search over packings with the learned potential PET-MAD-S and D3 (101 atoms): 479 s on 16 vCPUs (Intel Xeon).", "rev-vdW-DF2 relaxation in VASP, with the learned potential PET-MAD-S choosing the steps, 10 runs (95 to 221 atoms): 743 to 6,315 s each on 32 vCPUs (AMD EPYC, Intel Xeon).", "rev-vdW-DF2 relaxation in VASP, with the learned potential PET-MAD-S choosing the steps, 3 runs (38 atoms): 556 to 1,107 s each on 16 vCPUs (AMD EPYC, Intel Xeon).", "single points in VASP, in rev-vdW-DF2, optB88-vdW, BEEF-vdW, 3 runs (95 to 221 atoms): 803 to 3,759 s each on 32 vCPUs (AMD EPYC, Intel Xeon).", "single points in VASP, in r²SCAN+rVV10, 4 runs (38 to 221 atoms): 911 to 7,791 s each on 32 vCPUs (AMD EPYC, Intel Xeon).", "single points in VASP, in rev-vdW-DF2, with spin, 2 runs (101 to 221 atoms): 988 to 2,523 s each on 32 vCPUs (AMD EPYC).", "single points in VASP, in rev-vdW-DF2, optB88-vdW, BEEF-vdW (38 atoms): 1,215 s on 16 vCPUs (AMD EPYC).", "search over packings with the learned potential PET-MAD-S and D3 (221 atoms): 2,611 s on 32 vCPUs (AMD EPYC)."]}